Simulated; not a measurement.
{"property": "energy of slip along a plane", "host": "SiC", "host_structure": "4H", "slip": "slip by 1/3[-1 1 0 0] on (0 0 0 1), in the glide set", "condition": "+3% of normal strain", "series": ["The slip by 1/3[-1 1 0 0] on (0 0 0 1), in the glide set in 4H-SiC, by normal strain"], "definition": "It's the generalised stacking-fault energy: the excess over the perfect crystal, for each unit of area, as the crystal above a plane slips on that below. Its highest value is the unstable fault energy, and isn't a dislocation's Peierls barrier. On the straight path the atoms and the cell relax only along the normal. No atom relaxes along the vector, and the plane keeps its smallest cell, so a lower route may exist. Where the plane has unlike gaps between its layers of atoms, the curve is for one of them, which the structure shows. The strain lies along the normal, with the plane's lattice held. Every functional's energy is at r²SCAN's constant normal stress, and counts the work done against that, which is most of the strain's effect, so their agreement on it says little.", "method": "r²SCAN in our DFT code, with plane waves and PAW, in a leaning periodic cell of 16 atoms with no vacuum, and one slip plane in its 21 Å. The learned potential PET-MAD mapped 77 shifts, up to 0.6 Å to either side of the straight path, in the unstrained neutral crystal. It found no route over 4% lower, and r²SCAN's top fell by under 2% when it was shaken and freed sideways. The plane waves faded out smoothly about a cutoff of 390 eV, with Gaussian smearing of 0.05 eV, and energies are taken to zero width. It was relaxed on 9×9×1 k-points, and its energy is on 15×15×1. Our DFT code's search for lower electronic states ran on each final structure, and included magnetic ones. HSE06, PBEsol and LDA repeated the highest points and the end as single points on r²SCAN's structures, at 390, 390 and 390 eV. The structures were scaled by 1.000 for PBEsol and 0.994 for LDA, which brings the pure host to that functional's own volume. HSE06 took the coarser mesh, and its energies add r²SCAN's change from that to the finer one. As one of a random few per cent, r²SCAN's single points were repeated in VASP 6.6.1, at 520 eV and from our DFT code's moments, on the coarser mesh and with our DFT code's change to the finer one added. There is no spin–orbit coupling, and no vibration or temperature. Neighbours are listed out to 2.30 Å, or to 1.22 times the nearest one's distance if that is more.", "known_errors": "The energy of slip hasn't been checked against measurements. Cells half as long again moved six curves' tops by 0.3% on average. A search on a wider grid, with about four times the points, found no lower unbroken path for any of 20 curves drawn at random. The effect of strain or of carriers hasn't been checked against measurements.", "geometry_r2SCAN": {"vector_in_the_printed_cells_ang": [0.0, -1.777, 0.0], "its_length_ang": 1.777, "gap_between_the_atomic_planes_ang": 0.654}, "straight_path": {"highest_energy_mJ_per_m2": {"r2SCAN": 2943, "HSE06": 3007, "PBEsol": 2798, "LDA": 2893, "r2SCAN in VASP": 2954}, "agreement": "The methods agree on the sign. They span 209, or 7% of their mean size.", "its_share_of_the_vector": 0.5, "steepest_slope_r2SCAN_GPa": 52.66, "curve_r2SCAN": {"share_of_the_vector": [0.1, 0.2, 0.3, 0.4, 0.5, 0.6, 0.7, 0.8, 0.9, 1.0], "energy_mJ_per_m2": [426, 1307, 2167, 2746, 2943, 2737, 2156, 1304, 434, 14.2], "restoring_stress_GPa": [42.19, 52.46, 42.01, 22.32, -0.29, -22.67, -41.84, -51.87, -41.58, 0.0], "expansion_along_the_normal_ang": [0.01, 0.04, 0.07, 0.1, 0.11, 0.1, 0.07, 0.04, 0.02, 0.0], "gap_on_the_mesh_eV": [2.15, 1.23, 0.5, 0.09, 0.0, 0.11, 0.5, 1.13, 1.92, 2.36], "shortest_distance_across_the_plane_ang": ["C–Si 1.83", "C–Si 1.79", "C–Si 1.76", "C–Si 1.76", "C–Si 1.75", "C–Si 1.76", "C–Si 1.77", "C–Si 1.79", "C–Si 1.83", "C–Si 1.90"]}, "at_the_highest_point_r2SCAN": {"on_the_coarser_mesh_mJ_per_m2": 2945, "nearest_inequivalent_atoms": [{"element": "C", "height_ang": -2.98, "neighbours_ang": "3 Si at 1.896, 1 Si at 1.926", "bader_charge_e": -2.85}, {"element": "Si", "height_ang": -2.32, "neighbours_ang": "4 C at 1.896", "bader_charge_e": 2.88}, {"element": "C", "height_ang": -0.42, "neighbours_ang": "2 Si at 1.754, 1 Si at 1.896", "bader_charge_e": -2.77}, {"element": "Si", "height_ang": 0.42, "neighbours_ang": "2 C at 1.754, 1 C at 1.910", "bader_charge_e": 2.76}, {"element": "C", "height_ang": 2.33, "neighbours_ang": "3 Si at 1.896, 1 Si at 1.910", "bader_charge_e": -2.88}, {"element": "Si", "height_ang": 2.99, "neighbours_ang": "3 C at 1.896, 1 C at 1.933", "bader_charge_e": 2.86}], "cell_ang": [[3.078, 0.0, 0.0], [1.539, 2.665, 0.0], [0.0, -0.888, 20.863]], "atoms_ang": ["Si 3.078 0.000 0.337", "C 3.078 0.000 2.262", "Si 1.539 0.888 2.929", "C 1.539 0.888 4.862", "Si 3.078 0.000 5.524", "C 3.078 0.000 7.450", "Si 3.078 1.777 8.112", "C 3.078 1.777 10.008", "Si 1.539 1.777 10.849", "C 1.539 1.777 12.759", "Si 1.539 0.000 13.419", "C 1.539 0.000 15.352", "Si 1.539 1.777 16.014", "C 1.539 1.777 17.939", "Si 3.078 0.888 18.606", "C 3.078 0.888 20.539"]}}, "energy_at_the_straight_path's_end_mJ_per_m2": {"r2SCAN": 14.2, "HSE06": 13.7, "PBEsol": 16.6, "LDA": 17.1, "r2SCAN in VASP": 14.2}, "perfect_crystal_r2SCAN": {"space_group": "P6_3mc (186)", "unstrained_cell_to_which_the_indices_refer": {"a_ang": 3.078, "b_ang": 3.078, "c_ang": 10.076, "alpha": 90.0, "beta": 90.0, "gamma": 120.0}, "bulk_modulus_at_fixed_shape_and_sites_GPa": 227, "unstrained_gap_eV": 2.61, "stress_xx_yy_zz_GPa_tension_positive": [1.2, 1.2, 15.9], "atoms": [{"element": "Si", "neighbours_ang": "3 C at 1.893, 1 C at 1.935", "bader_charge_e": 2.86}, {"element": "C", "neighbours_ang": "3 Si at 1.895, 1 Si at 1.935", "bader_charge_e": -2.86}, {"element": "Si", "neighbours_ang": "3 C at 1.895, 1 C at 1.942", "bader_charge_e": 2.85}]}, "run_times": ["r²SCAN relaxation of the perfect crystal, in our DFT code (8 atoms): 12 s on 8 vCPUs (AMD EPYC).", "a search of paths of slip on the learned potential PET-MAD (16 atoms): 25 s on 16 vCPUs (Intel Xeon).", "r²SCAN single points of the perfect crystal, in our DFT code (16 atoms): 11 s on 8 vCPUs (AMD EPYC).", "r²SCAN relaxations and single points along a slip, in our DFT code, 2 runs (16 atoms): 32 to 109 s each on 16 vCPUs (AMD EPYC).", "HSE06 single points on r²SCAN's structures, in our DFT code (16 atoms): 13 s on one H200.", "PBEsol search for the perfect crystal's volume, in our DFT code (8 atoms): 4 s on 8 vCPUs (AMD EPYC).", "PBEsol single points on r²SCAN's structures, in our DFT code (16 atoms): 18 s on 16 vCPUs (AMD EPYC).", "LDA search for the perfect crystal's volume, in our DFT code (8 atoms): 5 s on 8 vCPUs (AMD EPYC).", "LDA single points on r²SCAN's structures, in our DFT code (16 atoms): 13 s on 16 vCPUs (AMD EPYC)."]}